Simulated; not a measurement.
{"material": "P3₁21 Se(10-10) on C2/c SrSiO₃(11-1)", "family": "junctions of semiconductors and insulators", "design": {"substrate": "SrSiO3", "film": "Se", "fit": 1}, "method": "One abrupt interface between two stoichiometric slabs in vacuum, at 0 K, with the film strained to the substrate. Indices are on the axes of each space group's standard setting. Each crystal was relaxed beforehand in r²SCAN+rVV10 in VASP. The learned potential PET-MAD ranked its faces and endings, and with D3 chose the arrangement, and but for magnetic metals and some other magnets set the film's thinning and inner displacements and each slab's far face, which DFT holds as they are. r²SCAN+rVV10 in our DFT code (PAW, 480 eV, dipole correction) relaxed up to 6 Å on each side of the interface, and the same atoms of each slab alone, for up to three pairs of endings. The values are those of the pair with the highest work of separation less the cost of its two cuts, which is the potential's less what the bare slabs gain in DFT. Band edges are those of the unstrained bulk crystals in HSE06, plus any spin–orbit shift from r²SCAN in VASP, lined up by the atoms' potentials in each slab's middle, and followed to the interface along any field there.", "check_against_measurements": {"summary": "The valence offsets were compared with published measurements on 103 pairs, whatever face was measured, and the conduction offsets on 40, many of them derived from measured gaps. They were 0.91 and 0.93 eV off (root mean square). Half of the valence offsets were within 0.38 eV, but 19 missed by over 1 eV, and the worst by 3.9 eV. Sorted afterwards, those with a face that is said to be made neutral by a partly filled plane, or with a warning of a field, did no better than predicting no change, and those with a gap of over 6 eV were about 1.2 eV off. The work and the dipole are unchecked. About a fifth of the library was added after this comparison: most of its magnets, ordered alloys and semimetals, every crystal of over 24 atoms, and those with Pr, Nd or a noble gas.", "properties": {"valence offset": {"bar": "missed, with a mean error in a change of 0.92 eV, against a bar of 0.35 and 1.76 for predicting no change", "least_change_taken_as_resolved": "0.95 eV"}, "conduction offset": {"bar": "missed, with a mean error in a change of 0.70 eV, against a bar of 0.35 and 1.42 for predicting no change", "least_change_taken_as_resolved": "0.95 eV"}}}, "warnings": ["Only those faces of SrSiO₃ that have small cells were tried, so it may have one of lower energy.", "Nothing tests how far the two crystals would react in time, or whether this interface could be grown. Other faces, endings or oxygen contents can give very different values."], "caution": "Some of these results are doubtful; see the notes after them.", "substrate": {"formula": "SrSiO3", "space_group": "C2/c", "lattice_lengths_A": [12.29, 7.119, 10.878], "face": "(11-1)", "cells_in_the_ending": 1, "outer_planes_before_relaxing": "O, SiO₂ at 1.2 Å, Sr₂ at 1.6 Å, O₂ at 2.0 Å (the cut goes through a plane of SrSiO₃, and leaves it partly filled, with SrSiO₂)", "on_the_relaxed_bare_face": "each element's outermost atom lies at a depth of 0.0 Å for O, 0.9 Å for Si and 1.5 Å for Sr", "hse06_gap_eV": 6.46, "r2scan_rvv10_gap_without_spin_orbit_coupling_eV": 5.24, "spin_orbit_coupling_included": true, "bare_ionisation_energy_eV": 8.0, "bare_electron_affinity_eV": 1.54}, "film": {"formula": "Se", "space_group": "P3_121", "lattice_lengths_A": [4.312, 4.312, 5.031], "face": "(10-10)", "cells_in_the_ending": 1, "outer_planes_before_relaxing": "Se, Se at 0.9 Å, Se at 1.7 Å", "note": "The lattice lengths are the unstrained crystal's, and the bare levels the strained film's.", "hse06_gap_eV": 1.57, "r2scan_rvv10_gap_without_spin_orbit_coupling_eV": 1.09, "spin_orbit_coupling_included": true, "bare_ionisation_energy_eV": 5.54, "bare_electron_affinity_eV": 3.96}, "fit": "7 cells of Se(10-10) on 2 of SrSiO₃(11-1), with [1-21-6] along [112], in 155.4 Å² and 366 atoms; the film is strained by +3.0% and −0.6% in the plane and −0.1% along its normal", "values": {"valence_offset_eV": 2.42, "conduction_offset_eV": -2.46, "work_of_separation_J_per_m2": 0.26, "shortest_distance_across_A": 2.47, "interface_dipole_eV": -0.04, "alignment": "straddling (type I), with the lower conduction edge in Se and the higher valence edge in Se"}, "standard_errors": {}, "definitions": {"valence_offset_eV": "The film's valence edge less the substrate's.", "conduction_offset_eV": "The film's conduction edge less the substrate's.", "work_of_separation_J_per_m2": "The energy to part the interface into two relaxed slabs, with the film still strained.", "shortest_distance_across_A": "The shortest distance between an atom of the substrate and one of the film.", "interface_dipole_eV": "How far joining raises the film's levels against the substrate's, from where a common vacuum level puts them."}, "search": ["the learned potential PET-MAD, with D3's dispersion, relaxed 32 placings, and has a work of separation of 0.32 J/m² for this one", "SrSiO₃ ends, before relaxing and in one cell of its face, in O, SiO₂ at 1.2 Å, Sr₂ at 1.6 Å, O₂ at 2.0 Å (the cut goes through a plane of SrSiO₃, and leaves it partly filled, with SrSiO₂)", "Se ends, before relaxing and in one cell of its face, in Se, Se at 0.9 Å, Se at 1.7 Å", "Se is chiral, and the search may have laid it in either hand"], "other_endings": [], "bonding": "shortest distance across 2.47 Å (Se–O, the film's atom first); contacts within 1.17 times their covalent radii and 0.7 Å of both atoms' shortest: Se–Sr 2.6 per nm² at 3.37–3.56 Å", "structure": {"cell_A": [[-0.082, 10.942, 0.0], [-14.203, 0.0, 0.0], [0.0, 0.0, 60.48]], "symbols": "O O Si O Sr Sr O O O Si O Si O O Sr Sr O O Si O Si O O O Sr Sr O O Si O O Si O O Sr Sr O O O Si O Si O O Sr Sr O O Si O Si O O O Sr Sr O O Si O O Si O O Sr Sr O O O Si O Si O O Sr Sr O O Si O Si O O O Sr Sr O O Si O O Si O O Sr Sr O O O Si O Si O O Sr Sr O O Si O Si O O O Sr Sr O Si O O O O Si O Sr Sr O O O Si O Si O O Sr Sr O O Si O Si O O O Sr Sr O O Si O O Si O O Sr Sr O O O Si O Si O O Sr Sr O O Si O Si O O O Sr Sr O O Si O O Si O O Sr Sr O O O Si O Si O O Sr Sr O O Si O Si O O O Sr Sr O O Si O O Si O O Sr Sr O O O Si O Si O O Sr Sr O O Si O Si O O O Sr Sr O Si O O Se Se Se Se Se Se Se Se Se Se Se Se Se Se Se Se Se Se Se Se Se Se Se Se Se Se Se Se Se Se Se Se Se Se Se Se Se Se Se Se Se Se Se Se Se Se Se Se Se Se Se Se Se Se Se Se Se Se Se Se Se Se Se Se Se Se Se Se Se Se Se Se Se Se Se Se Se Se Se Se Se Se Se Se Se Se Se Se Se Se Se Se Se Se Se Se Se Se Se Se Se Se Se Se Se Se Se Se Se Se Se Se Se Se Se Se Se Se Se Se Se Se Se Se Se Se", "substrate_atoms": 240, "positions_from_the_learned_potential_A": [[-4.24, 5.19, 7.4], [-3.96, 7.92, 8.3], [-3.71, 6.34, 8.33], [-2.04, 6.26, 8.57], [-1.71, 8.81, 8.93], [-5.35, 3.68, 8.88], [-6.59, 9.97, 9.17], [-0.29, 4.49, 9.54], [-4.38, 5.9, 9.85], [-1.09, 5.82, 9.83], [-6.32, 1.71, 10.06], [-6.74, 0.18, 10.22], [-0.4, 7.19, 10.33], [-1.32, 0.22, 10.45], [-5.26, 8.24, 10.52], [-1.59, 2.8, 10.85], [-2.1, 5.37, 11.09], [-3.01, 9.21, 11.11], [-3.75, 5.26, 11.24], [-4.05, 3.68, 11.17], [-2.35, 10.55, 11.69], [-6.17, 10.63, 11.68], [-3.04, 0.87, 12.25], [-4.14, 6.24, 12.42], [-5.16, 1.97, 12.6], [-1.71, 7.4, 12.73], [-1.32, 10.07, 12.91], [-0.55, 2.96, 12.95], [-6.76, 10.01, 13.12], [-6.38, 8.47, 13.19], [-0.61, 5.61, 13.98], [-0.23, 4.06, 14.05], [-6.35, 0.15, 14.26], [-5.67, 4.02, 14.27], [-5.28, 6.66, 14.48], [-1.75, 1.15, 14.57], [-2.85, 7.72, 14.87], [-3.9, 2.25, 14.99], [-0.87, 3.5, 15.49], [-4.66, 3.55, 15.51], [-2.89, 10.34, 15.92], [-3.23, 8.79, 15.98], [-3.96, 4.88, 16.05], [-4.89, 8.69, 16.17], [-1.73, 5.86, 16.45], [-5.24, 0.39, 16.45], [-5.68, 3.02, 16.73], [-6.6, 6.83, 16.84], [-0.23, 2.93, 16.92], [-0.58, 1.38, 16.98], [-5.91, 8.16, 17.38], [-2.6, 8.21, 17.41], [-6.67, 9.46, 17.91], [-0.62, 4.0, 18.03], [-1.71, 10.57, 18.32], [-5.28, 5.06, 18.42], [-4.89, 7.7, 18.63], [-4.14, 0.62, 18.64], [-3.23, 7.65, 18.85], [-2.85, 6.1, 18.92], [-4.18, 3.27, 19.68], [-3.8, 1.72, 19.75], [-2.9, 8.75, 19.95], [-2.14, 1.67, 19.97], [-1.75, 4.31, 20.17], [-5.4, 9.75, 20.27], [-6.41, 5.37, 20.56], [-0.45, 10.85, 20.68], [-4.44, 1.16, 21.18], [-1.12, 1.21, 21.21], [-6.45, 8.0, 21.62], [-6.8, 6.44, 21.68], [-0.43, 2.54, 21.75], [-1.35, 6.35, 21.87], [-5.3, 3.51, 22.15], [-1.79, 8.99, 22.15], [-2.14, 0.68, 22.42], [-3.07, 4.49, 22.54], [-3.8, 0.58, 22.62], [-4.23, 9.97, 22.68], [-2.37, 5.82, 23.08], [-6.16, 5.87, 23.11], [-3.13, 7.12, 23.61], [-4.19, 1.66, 23.73], [-5.28, 8.22, 24.02], [-1.75, 2.71, 24.12], [-1.36, 5.35, 24.32], [-0.68, 9.22, 24.34], [-6.8, 5.31, 24.54], [-6.42, 3.76, 24.62], [-0.65, 0.91, 25.41], [-0.35, 10.31, 25.47], [-6.48, 6.42, 25.64], [-5.79, 10.25, 25.7], [-5.32, 1.96, 25.86], [-1.88, 7.4, 25.98], [-2.88, 3.14, 26.19], [-4.0, 8.49, 26.34], [-0.96, 9.7, 26.9], [-4.76, 9.76, 26.92], [-3.0, 5.71, 27.41], [-3.29, 4.13, 27.35], [-4.0, 0.14, 27.49], [-4.94, 3.99, 27.5], [-1.76, 1.16, 28.02], [-5.47, 6.56, 27.76], [-5.71, 9.15, 28.15], [-6.61, 2.11, 28.21], [-0.32, 9.21, 28.37], [-0.72, 7.67, 28.51], [-5.97, 3.49, 28.72], [-2.65, 3.52, 28.74], [-6.79, 4.81, 29.01], [-0.59, 10.36, 29.41], [-1.7, 5.77, 29.73], [-5.27, 0.47, 29.75], [-5.01, 3.06, 29.99], [-3.36, 3.06, 30.22], [-3.0, 1.5, 30.26], [-2.94, 4.25, 31.18], [-11.34, 5.19, 7.4], [-11.06, 7.92, 8.3], [-10.81, 6.34, 8.33], [-9.14, 6.26, 8.57], [-8.81, 8.81, 8.93], [-12.45, 3.68, 8.88], [-13.69, 9.97, 9.17], [-7.39, 4.49, 9.54], [-11.48, 5.9, 9.85], [-8.19, 5.82, 9.83], [-13.43, 1.71, 10.06], [-13.84, 0.18, 10.22], [-7.5, 7.19, 10.33], [-8.42, 0.22, 10.45], [-12.36, 8.24, 10.52], [-8.7, 2.8, 10.85], [-9.2, 5.37, 11.09], [-10.11, 9.21, 11.11], [-10.86, 5.26, 11.24], [-11.15, 3.68, 11.17], [-9.45, 10.55, 11.69], [-13.27, 10.63, 11.68], [-10.14, 0.87, 12.25], [-11.24, 6.24, 12.42], [-12.26, 1.97, 12.6], [-8.81, 7.4, 12.73], [-8.43, 10.07, 12.91], [-7.65, 2.96, 12.95], [-13.86, 10.01, 13.12], [-13.49, 8.47, 13.19], [-7.71, 5.61, 13.98], [-7.33, 4.06, 14.05], [-13.45, 0.15, 14.26], [-12.77, 4.02, 14.27], [-12.38, 6.66, 14.48], [-8.85, 1.15, 14.57], [-9.95, 7.72, 14.87], [-11.0, 2.25, 14.99], [-7.97, 3.5, 15.49], [-11.76, 3.55, 15.51], [-9.99, 10.34, 15.92], [-10.33, 8.79, 15.98], [-11.06, 4.88, 16.05], [-11.99, 8.69, 16.17], [-8.83, 5.86, 16.45], [-12.34, 0.39, 16.45], [-12.78, 3.02, 16.73], [-13.7, 6.83, 16.84], [-7.33, 2.93, 16.92], [-7.68, 1.38, 16.98], [-13.01, 8.16, 17.38], [-9.7, 8.21, 17.41], [-13.77, 9.46, 17.91], [-7.72, 4.0, 18.03], [-8.81, 10.57, 18.32], [-12.38, 5.06, 18.42], [-11.99, 7.7, 18.63], [-11.24, 0.62, 18.64], [-10.34, 7.65, 18.85], [-9.95, 6.1, 18.92], [-11.28, 3.27, 19.68], [-10.9, 1.72, 19.75], [-10.0, 8.75, 19.95], [-9.24, 1.67, 19.97], [-8.85, 4.31, 20.17], [-12.5, 9.75, 20.27], [-13.52, 5.37, 20.56], [-7.55, 10.85, 20.68], [-11.54, 1.16, 21.18], [-8.22, 1.21, 21.21], [-13.56, 8.0, 21.62], [-13.9, 6.44, 21.68], [-7.53, 2.54, 21.75], [-8.46, 6.35, 21.87], [-12.4, 3.51, 22.15], [-8.89, 8.99, 22.15], [-9.25, 0.68, 22.42], [-10.17, 4.49, 22.54], [-10.9, 0.58, 22.62], [-11.33, 9.97, 22.68], [-9.48, 5.82, 23.08], [-13.27, 5.87, 23.11], [-10.23, 7.12, 23.61], [-11.29, 1.66, 23.73], [-12.38, 8.22, 24.02], [-8.85, 2.71, 24.12], [-8.46, 5.35, 24.32], [-7.79, 9.22, 24.34], [-13.91, 5.31, 24.54], [-13.52, 3.76, 24.62], [-7.77, 0.89, 25.42], [-7.45, 10.29, 25.48], [-13.58, 6.42, 25.64], [-12.9, 10.25, 25.69], [-12.41, 1.98, 25.87], [-8.99, 7.4, 26.0], [-10.02, 3.18, 26.15], [-11.12, 8.49, 26.37], [-8.04, 9.67, 26.92], [-11.88, 9.78, 26.92], [-10.1, 5.72, 27.46], [-10.39, 4.15, 27.35], [-11.13, 0.17, 27.48], [-12.04, 4.02, 27.51], [-8.86, 1.08, 28.03], [-12.57, 6.6, 27.75], [-12.84, 9.19, 28.16], [-13.72, 2.18, 28.28], [-7.38, 9.18, 28.38], [-7.78, 7.64, 28.52], [-13.05, 3.55, 28.77], [-9.73, 3.48, 28.71], [-13.86, 4.88, 29.08], [-7.64, 10.33, 29.43], [-8.74, 5.73, 29.78], [-12.45, 0.51, 29.76], [-12.05, 3.16, 30.02], [-10.4, 2.97, 30.17], [-10.18, 1.39, 30.17], [-9.78, 4.02, 31.19], [-7.72, 5.34, 53.08], [-9.67, 4.28, 52.29], [-8.98, 2.18, 51.41], [-9.66, 6.01, 49.26], [-7.55, 3.41, 48.42], [-10.97, 2.86, 47.56], [-7.62, 5.22, 45.53], [-9.59, 4.19, 44.69], [-8.94, 2.08, 43.83], [-9.65, 6.0, 41.8], [-7.55, 3.41, 40.96], [-10.97, 2.86, 40.09], [-7.62, 5.22, 38.07], [-9.62, 4.23, 37.23], [-9.02, 2.09, 36.37], [-9.6, 6.02, 34.34], [-7.4, 3.61, 33.2], [-10.75, 2.75, 33.03], [-3.65, 3.78, 53.08], [-5.6, 2.72, 52.29], [-4.91, 0.62, 51.41], [-5.59, 4.45, 49.26], [-3.48, 1.85, 48.42], [-6.9, 1.29, 47.56], [-3.55, 3.66, 45.53], [-5.52, 2.63, 44.69], [-4.87, 0.51, 43.83], [-5.58, 4.44, 41.8], [-3.48, 1.85, 40.96], [-6.9, 1.29, 40.09], [-3.55, 3.66, 38.07], [-5.48, 2.62, 37.1], [-4.82, 0.48, 36.35], [-5.34, 4.55, 33.82], [-3.43, 1.76, 33.39], [-7.09, 1.44, 32.3], [-5.73, 10.03, 53.08], [-7.67, 8.97, 52.29], [-6.99, 6.87, 51.41], [-7.66, 10.7, 49.26], [-5.56, 8.1, 48.42], [-8.98, 7.55, 47.56], [-5.62, 9.91, 45.53], [-7.59, 8.88, 44.69], [-6.95, 6.77, 43.83], [-7.66, 10.69, 41.8], [-5.56, 8.1, 40.96], [-8.98, 7.55, 40.09], [-5.62, 9.91, 38.07], [-7.57, 8.88, 37.15], [-6.89, 6.75, 36.39], [-7.72, 10.81, 34.01], [-5.58, 8.18, 33.06], [-9.01, 7.54, 32.59], [-13.78, 2.21, 53.08], [-1.53, 1.16, 52.29], [-0.92, 10.0, 51.41], [-1.52, 2.89, 49.26], [-13.62, 0.29, 48.42], [-2.92, 10.67, 47.56], [-13.68, 2.09, 45.53], [-1.45, 1.07, 44.69], [-0.88, 9.89, 43.83], [-1.51, 2.87, 41.8], [-13.62, 0.29, 40.96], [-2.92, 10.67, 40.09], [-13.68, 2.09, 38.07], [-1.48, 1.07, 37.26], [-0.9, 9.91, 36.4], [-1.4, 2.63, 34.24], [-13.5, 0.15, 33.03], [-3.02, 10.67, 32.28], [-1.66, 8.47, 53.08], [-3.6, 7.41, 52.29], [-2.92, 5.31, 51.41], [-3.59, 9.14, 49.26], [-1.49, 6.54, 48.42], [-4.91, 5.98, 47.56], [-1.55, 8.34, 45.53], [-3.52, 7.32, 44.69], [-2.88, 5.2, 43.83], [-3.59, 9.13, 41.8], [-1.49, 6.54, 40.96], [-4.91, 5.98, 40.09], [-1.55, 8.34, 38.07], [-3.52, 7.32, 37.19], [-2.83, 5.2, 36.41], [-3.54, 9.04, 33.92], [-1.25, 6.14, 33.02], [-4.9, 6.14, 32.11], [-9.71, 0.65, 53.08], [-11.74, 10.54, 52.29], [-11.06, 8.43, 51.41], [-11.65, 1.32, 49.26], [-9.63, 9.67, 48.42], [-13.05, 9.11, 47.56], [-9.61, 0.53, 45.53], [-11.66, 10.45, 44.69], [-11.02, 8.33, 43.83], [-11.65, 1.31, 41.8], [-9.63, 9.67, 40.96], [-13.05, 9.11, 40.09], [-9.61, 0.53, 38.07], [-11.72, 10.44, 37.39], [-11.07, 8.37, 36.41], [-11.82, 1.15, 34.46], [-9.69, 9.74, 33.27], [-12.8, 8.92, 32.51], [-11.79, 6.9, 53.08], [-13.74, 5.85, 52.29], [-13.05, 3.74, 51.41], [-13.73, 7.57, 49.26], [-11.62, 4.98, 48.42], [-0.84, 4.42, 47.56], [-11.69, 6.78, 45.53], [-13.66, 5.76, 44.69], [-13.01, 3.64, 43.83], [-13.72, 7.56, 41.8], [-11.62, 4.98, 40.96], [-0.84, 4.42, 40.09], [-11.69, 6.78, 38.07], [-13.67, 5.76, 37.22], [-12.99, 3.63, 36.38], [-13.8, 7.44, 34.1], [-11.58, 4.9, 33.65], [-0.27, 3.98, 32.68]], "relaxed_positions_A": [[-4.24, 5.19, 7.4], [-3.96, 7.92, 8.3], [-3.71, 6.34, 8.33], [-2.04, 6.26, 8.57], [-1.71, 8.81, 8.93], [-5.35, 3.68, 8.88], [-6.59, 9.97, 9.17], [-0.29, 4.49, 9.54], [-4.38, 5.9, 9.85], [-1.09, 5.82, 9.83], [-6.32, 1.71, 10.06], [-6.74, 0.18, 10.22], [-0.4, 7.19, 10.33], [-1.32, 0.22, 10.45], [-5.26, 8.24, 10.52], [-1.59, 2.8, 10.85], [-2.1, 5.37, 11.09], [-3.01, 9.21, 11.11], [-3.75, 5.26, 11.24], [-4.05, 3.68, 11.17], [-2.35, 10.55, 11.69], [-6.17, 10.63, 11.68], [-3.04, 0.87, 12.25], [-4.14, 6.24, 12.42], [-5.16, 1.97, 12.6], [-1.71, 7.4, 12.73], [-1.32, 10.07, 12.91], [-0.55, 2.96, 12.95], [-6.76, 10.01, 13.12], [-6.38, 8.47, 13.19], [-0.61, 5.61, 13.98], [-0.23, 4.06, 14.05], [-6.35, 0.15, 14.26], [-5.67, 4.02, 14.27], [-5.28, 6.66, 14.48], [-1.75, 1.15, 14.57], [-2.85, 7.72, 14.87], [-3.9, 2.25, 14.99], [-0.87, 3.5, 15.49], [-4.66, 3.55, 15.51], [-2.89, 10.34, 15.92], [-3.23, 8.79, 15.98], [-3.96, 4.88, 16.05], [-4.89, 8.69, 16.17], [-1.73, 5.86, 16.45], [-5.24, 0.39, 16.45], [-5.68, 3.02, 16.73], [-6.6, 6.83, 16.84], [-0.23, 2.93, 16.92], [-0.58, 1.38, 16.98], [-5.91, 8.16, 17.38], [-2.6, 8.21, 17.41], [-6.67, 9.46, 17.91], [-0.62, 4.0, 18.03], [-1.71, 10.57, 18.32], [-5.28, 5.06, 18.42], [-4.89, 7.7, 18.63], [-4.14, 0.62, 18.64], [-3.23, 7.65, 18.85], [-2.85, 6.1, 18.92], [-4.18, 3.27, 19.68], [-3.8, 1.72, 19.75], [-2.9, 8.75, 19.95], [-2.14, 1.67, 19.97], [-1.75, 4.31, 20.17], [-5.4, 9.75, 20.27], [-6.41, 5.37, 20.56], [-0.45, 10.85, 20.68], [-4.44, 1.16, 21.18], [-1.12, 1.21, 21.21], [-6.45, 8.0, 21.62], [-6.8, 6.44, 21.68], [-0.43, 2.54, 21.75], [-1.35, 6.35, 21.87], [-5.3, 3.51, 22.15], [-1.79, 8.99, 22.15], [-2.14, 0.68, 22.42], [-3.07, 4.49, 22.54], [-3.8, 0.58, 22.62], [-4.23, 9.97, 22.68], [-2.37, 5.82, 23.08], [-6.16, 5.87, 23.11], [-3.13, 7.12, 23.61], [-4.19, 1.66, 23.73], [-5.28, 8.22, 24.02], [-1.75, 2.71, 24.12], [-1.36, 5.35, 24.32], [-0.68, 9.22, 24.34], [-6.8, 5.31, 24.54], [-6.42, 3.76, 24.62], [-0.65, 0.92, 25.39], [-0.35, 10.31, 25.46], [-6.48, 6.42, 25.64], [-5.79, 10.26, 25.69], [-5.32, 1.97, 25.86], [-1.88, 7.41, 25.98], [-2.87, 3.14, 26.19], [-4.0, 8.5, 26.34], [-0.97, 9.71, 26.9], [-4.76, 9.78, 26.91], [-3.0, 5.72, 27.4], [-3.28, 4.14, 27.35], [-4.01, 0.17, 27.48], [-4.93, 3.99, 27.49], [-1.77, 1.18, 28.0], [-5.46, 6.58, 27.76], [-5.71, 9.17, 28.14], [-6.62, 2.13, 28.21], [-0.33, 9.23, 28.37], [-0.73, 7.69, 28.5], [-5.97, 3.51, 28.71], [-2.66, 3.54, 28.75], [-6.79, 4.83, 29.0], [-0.61, 10.38, 29.41], [-1.7, 5.78, 29.72], [-5.28, 0.5, 29.72], [-5.01, 3.08, 29.98], [-3.36, 3.07, 30.22], [-3.01, 1.51, 30.24], [-2.94, 4.24, 31.19], [-11.34, 5.19, 7.4], [-11.06, 7.92, 8.3], [-10.81, 6.34, 8.33], [-9.14, 6.26, 8.57], [-8.81, 8.81, 8.93], [-12.45, 3.68, 8.88], [-13.69, 9.97, 9.17], [-7.39, 4.49, 9.54], [-11.48, 5.9, 9.85], [-8.19, 5.82, 9.83], [-13.43, 1.71, 10.06], [-13.84, 0.18, 10.22], [-7.5, 7.19, 10.33], [-8.42, 0.22, 10.45], [-12.36, 8.24, 10.52], [-8.7, 2.8, 10.85], [-9.2, 5.37, 11.09], [-10.11, 9.21, 11.11], [-10.86, 5.26, 11.24], [-11.15, 3.68, 11.17], [-9.45, 10.55, 11.69], [-13.27, 10.63, 11.68], [-10.14, 0.87, 12.25], [-11.24, 6.24, 12.42], [-12.26, 1.97, 12.6], [-8.81, 7.4, 12.73], [-8.43, 10.07, 12.91], [-7.65, 2.96, 12.95], [-13.86, 10.01, 13.12], [-13.49, 8.47, 13.19], [-7.71, 5.61, 13.98], [-7.33, 4.06, 14.05], [-13.45, 0.15, 14.26], [-12.77, 4.02, 14.27], [-12.38, 6.66, 14.48], [-8.85, 1.15, 14.57], [-9.95, 7.72, 14.87], [-11.0, 2.25, 14.99], [-7.97, 3.5, 15.49], [-11.76, 3.55, 15.51], [-9.99, 10.34, 15.92], [-10.33, 8.79, 15.98], [-11.06, 4.88, 16.05], [-11.99, 8.69, 16.17], [-8.83, 5.86, 16.45], [-12.34, 0.39, 16.45], [-12.78, 3.02, 16.73], [-13.7, 6.83, 16.84], [-7.33, 2.93, 16.92], [-7.68, 1.38, 16.98], [-13.01, 8.16, 17.38], [-9.7, 8.21, 17.41], [-13.77, 9.46, 17.91], [-7.72, 4.0, 18.03], [-8.81, 10.57, 18.32], [-12.38, 5.06, 18.42], [-11.99, 7.7, 18.63], [-11.24, 0.62, 18.64], [-10.34, 7.65, 18.85], [-9.95, 6.1, 18.92], [-11.28, 3.27, 19.68], [-10.9, 1.72, 19.75], [-10.0, 8.75, 19.95], [-9.24, 1.67, 19.97], [-8.85, 4.31, 20.17], [-12.5, 9.75, 20.27], [-13.52, 5.37, 20.56], [-7.55, 10.85, 20.68], [-11.54, 1.16, 21.18], [-8.22, 1.21, 21.21], [-13.56, 8.0, 21.62], [-13.9, 6.44, 21.68], [-7.53, 2.54, 21.75], [-8.46, 6.35, 21.87], [-12.4, 3.51, 22.15], [-8.89, 8.99, 22.15], [-9.25, 0.68, 22.42], [-10.17, 4.49, 22.54], [-10.9, 0.58, 22.62], [-11.33, 9.97, 22.68], [-9.48, 5.82, 23.08], [-13.27, 5.87, 23.11], [-10.23, 7.12, 23.61], [-11.29, 1.66, 23.73], [-12.38, 8.22, 24.02], [-8.85, 2.71, 24.12], [-8.46, 5.35, 24.32], [-7.79, 9.22, 24.34], [-13.91, 5.31, 24.54], [-13.52, 3.76, 24.62], [-7.76, 0.9, 25.41], [-7.45, 10.3, 25.47], [-13.58, 6.42, 25.64], [-12.9, 10.25, 25.68], [-12.42, 1.98, 25.87], [-8.98, 7.41, 25.98], [-10.03, 3.19, 26.13], [-11.11, 8.5, 26.38], [-8.04, 9.69, 26.91], [-11.88, 9.79, 26.92], [-10.09, 5.74, 27.43], [-10.4, 4.16, 27.32], [-11.13, 0.19, 27.47], [-12.05, 4.04, 27.49], [-8.86, 1.1, 28.02], [-12.56, 6.63, 27.76], [-12.86, 9.21, 28.15], [-13.73, 2.2, 28.26], [-7.38, 9.19, 28.38], [-7.79, 7.65, 28.51], [-13.05, 3.58, 28.74], [-9.74, 3.5, 28.68], [-13.87, 4.9, 29.06], [-7.64, 10.34, 29.43], [-8.77, 5.75, 29.72], [-12.47, 0.56, 29.72], [-12.06, 3.18, 29.98], [-10.4, 2.99, 30.15], [-10.18, 1.41, 30.16], [-9.78, 4.05, 31.16], [-7.72, 5.3, 52.98], [-9.66, 4.24, 52.2], [-8.98, 2.14, 51.31], [-9.66, 5.97, 49.16], [-7.55, 3.37, 48.33], [-10.97, 2.81, 47.46], [-7.62, 5.17, 45.43], [-9.58, 4.15, 44.59], [-8.94, 2.03, 43.73], [-9.65, 5.95, 41.7], [-7.55, 3.37, 40.86], [-10.97, 2.81, 40.0], [-7.62, 5.17, 37.97], [-9.65, 4.19, 37.15], [-9.01, 2.06, 36.28], [-9.58, 6.0, 34.38], [-7.45, 3.54, 33.36], [-10.79, 2.74, 33.0], [-3.65, 3.73, 52.98], [-5.59, 2.67, 52.2], [-4.91, 0.57, 51.31], [-5.59, 4.4, 49.16], [-3.48, 1.8, 48.33], [-6.9, 1.25, 47.46], [-3.55, 3.61, 45.43], [-5.51, 2.59, 44.59], [-4.87, 0.47, 43.73], [-5.58, 4.39, 41.7], [-3.48, 1.8, 40.86], [-6.9, 1.25, 40.0], [-3.55, 3.61, 37.97], [-5.5, 2.58, 37.04], [-4.78, 0.43, 36.27], [-5.37, 4.49, 33.97], [-3.4, 1.78, 33.42], [-7.12, 1.39, 32.4], [-5.72, 9.98, 52.98], [-7.67, 8.93, 52.2], [-6.98, 6.83, 51.31], [-7.66, 10.66, 49.16], [-5.55, 8.06, 48.33], [-8.98, 7.5, 47.46], [-5.62, 9.86, 45.43], [-7.59, 8.84, 44.59], [-6.94, 6.72, 43.73], [-7.66, 10.64, 41.7], [-5.55, 8.06, 40.86], [-8.98, 7.5, 40.0], [-5.62, 9.86, 37.97], [-7.6, 8.86, 37.08], [-6.88, 6.72, 36.3], [-7.62, 10.74, 34.13], [-5.56, 8.13, 33.2], [-8.98, 7.53, 32.64], [-13.78, 2.17, 52.98], [-1.52, 1.11, 52.2], [-0.92, 9.95, 51.31], [-1.52, 2.84, 49.16], [-13.61, 0.24, 48.33], [-2.91, 10.63, 47.46], [-13.68, 2.05, 45.43], [-1.44, 1.02, 44.59], [-0.88, 9.85, 43.73], [-1.51, 2.83, 41.7], [-13.61, 0.24, 40.86], [-2.91, 10.63, 40.0], [-13.68, 2.05, 37.97], [-1.49, 1.03, 37.18], [-0.89, 9.87, 36.3], [-1.35, 2.63, 34.26], [-13.53, 0.11, 33.09], [-3.0, 10.67, 32.33], [-1.65, 8.42, 52.98], [-3.6, 7.36, 52.2], [-2.91, 5.26, 51.31], [-3.59, 9.09, 49.16], [-1.48, 6.49, 48.33], [-4.91, 5.94, 47.46], [-1.55, 8.3, 45.43], [-3.52, 7.28, 44.59], [-2.87, 5.16, 43.73], [-3.59, 9.08, 41.7], [-1.48, 6.49, 40.86], [-4.91, 5.94, 40.0], [-1.55, 8.3, 37.97], [-3.54, 7.28, 37.12], [-2.81, 5.16, 36.31], [-3.49, 9.02, 33.99], [-1.24, 6.15, 33.08], [-4.89, 6.06, 32.25], [-9.71, 0.61, 52.98], [-11.74, 10.49, 52.2], [-11.05, 8.39, 51.31], [-11.65, 1.28, 49.16], [-9.62, 9.62, 48.33], [-13.05, 9.06, 47.46], [-9.61, 0.48, 45.43], [-11.66, 10.4, 44.59], [-11.01, 8.28, 43.73], [-11.64, 1.27, 41.7], [-9.62, 9.62, 40.86], [-13.05, 9.06, 40.0], [-9.61, 0.48, 37.97], [-11.73, 10.41, 37.31], [-11.05, 8.34, 36.33], [-11.8, 1.12, 34.46], [-9.63, 9.7, 33.44], [-12.79, 8.89, 32.54], [-11.79, 6.86, 52.98], [-13.73, 5.8, 52.2], [-13.05, 3.7, 51.31], [-13.73, 7.53, 49.16], [-11.62, 4.93, 48.33], [-0.84, 4.38, 47.46], [-11.69, 6.74, 45.43], [-13.65, 5.71, 44.59], [-13.01, 3.59, 43.73], [-13.72, 7.52, 41.7], [-11.62, 4.93, 40.86], [-0.84, 4.38, 40.0], [-11.69, 6.74, 37.97], [-13.68, 5.72, 37.14], [-12.97, 3.59, 36.29], [-13.73, 7.41, 34.16], [-11.59, 4.91, 33.67], [-0.25, 3.99, 32.68]], "largest_force_eV_per_A": 0.049}, "notes_on_the_results": {"warnings": ["SrSiO₃'s bare levels, and so the dipole, are those of its partly filled plane, and may be far from a real surface's. So may the line-up, where the crystals hardly bond."]}, "run_times": ["structure search with the learned potential PET-MAD and D3 (366 atoms): 1,219 s on 16 vCPUs (AMD EPYC).", "r²SCAN+rVV10 potentials and edges of a bulk crystal in our DFT code, 2 runs (3 to 30 atoms): 14 to 16 s each on 16 vCPUs (AMD EPYC, Intel Xeon).", "HSE06 band edges of a bulk crystal in our DFT code (30 atoms): 9 s on 60 vCPUs (AMD EPYC).", "HSE06 band edges of a bulk crystal in our DFT code (3 atoms): 12 s on 16 vCPUs (AMD EPYC).", "r²SCAN+rVV10 relaxation of a slab in our DFT code (366 atoms): 1,112 s on 60 vCPUs (Intel Xeon).", "r²SCAN+rVV10 single point of a slab in our DFT code (366 atoms): 441 s on 60 vCPUs (Intel Xeon).", "r²SCAN+rVV10 relaxation of a slab in our DFT code, 2 runs (126 to 240 atoms): 121 to 757 s each on 16 vCPUs (Intel Xeon).", "r²SCAN+rVV10 single point of a slab in our DFT code, 2 runs (126 to 240 atoms): 89 to 143 s each on 16 vCPUs (AMD EPYC, Intel Xeon).", "r²SCAN+rVV10 relaxation of a slab in our DFT code, with no result as it stopped with an error, 2 runs: 543 to 622 s each on 16 vCPUs (Intel Xeon).", "r²SCAN+rVV10 single point of a slab in our DFT code, with no result as it stopped with an error, 2 runs: 640 to 846 s each on 16 vCPUs (Intel Xeon)."]}